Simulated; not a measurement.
{"property": "local vibrational modes of a defect", "host": "wurtzite GaN", "formula": "GaN", "defect": "Mn on a site of Ga paired with S on a site of N", "symbol": "Mn_Ga–S_N", "charge": "+1", "space_group_of_the_host": "P6_3mc", "series": ["Local modes of S on a site of N paired with another defect, in wurtzite GaN", "Local modes of Mn_Ga–S_N in wurtzite GaN, by charge", "Local modes of Mn_Ga–S_N(+1) across hosts"], "method": "Every value is calculated by DFT, and not measured, in the plane-wave PAW program VASP 6.6.1, and is in the meta-GGA r²SCAN unless it's under another method's name. The cell has 72 sites, on the lattice of r²SCAN in our DFT code, with one mean-value k-point, a cutoff of 500 eV and the PAW files Ga_d_GW, Mn_pv, N_GW_new and S_GW. Its charge has a uniform background, and its forces no correction for that. Each run began with a rough one in PBEsol, from neutral atoms, whose mismatch in charge can set off a BRMIX warning there. The form and spin that it starts from were the lowest at this charge in HSE06, in a search of many sites, shapes and spins in our DFT code, on an earlier build, in which this charge is stable for some Fermi levels. That leaves out states whose carrier spreads into the host's bands. Such a search misses a lower form in about 4% of cases. r²SCAN relaxed that start, and moved the light atom (S#1) by ±0.02 Å along three axes. The other force constants began as the perfect supercell's in r²SCAN, with guessed springs for new bonds. Those that a local mode needs were then calculated, by further moves along it, until at least 95% of it lay along calculated moves. That analysis is by our own code. To compare methods, the screened hybrid HSE06 and the GGAs PBEsol and RPBE were each set to relax the defect in that cell, and to move it there along the highest of those modes, up to three (only the highest of a degenerate set), allowing for a small change in their shape. All keep that one lattice. Each method's own would change its values. There is no dispersion term, spin–orbit coupling, temperature or zero-point expansion of the lattice.", "lab_check": "For modes of heavier atoms, r²SCAN passed a check against 45 measured lines in semiconductors, with none in an oxide. It found no mode for one. Its harmonic values of the rest were 2.0% off on average and 9% at worst, and its changes between defects in one host were 8% off, with the right sign in 269 of the 270 that were over 3%. HSE06 was about 2% off, and PBEsol and RPBE 3 to 4% too low. Over both H and heavier atoms, 45 isotope shifts were 4.6% off. Most of the measured lines were read in abstracts, reviews and tables, and no mode in a gap of the host's bands was among them.", "known_error": "In 95 defects in oxides, nitrides and other crystals with wide gaps, a cell of about twice this size changed local modes by 0.5% on average and 2.6% at most, but for one that relaxed otherwise. A 2×2×2 k-mesh changed those of about 120 defects by 0.2% on average and 3% at most. Harder PAW files at 950 eV changed 115 defects' modes by 0.5% on average and 7% at most. Moving every atom changed three defects' by at most 0.2%. A mode near a band's edge can count as local in one cell and not in another, and one can be missed if it's weakly localised, above all in a gap, or if it lies mostly on a displaced neighbour. Under 1,000 cm⁻¹ HSE06's values, which come from its forces, are now and then rough. ", "definitions": "A local mode here lies outside the perfect crystal's phonon bands (over 1% above their top, or in a gap and 2.5% clear of them), and has at least 30% of its kinetic energy on the light atoms and their neighbours. The defect's other atoms may have modes of their own, which are given apart, and only where they were calculated and lie over 2% above the bands. The point group is that of the atoms within about 3 Å of the defect, to 0.05 Å. Modes that it makes degenerate are given as one, at their mean, since the cell's shape and its k-points can split them, and can lower the point group too. Wavenumbers are harmonic unless they're called anharmonic, and are for each element's commonest isotope. Whether a mode shows in infrared absorption or Raman scattering isn't calculated. A light atom's force constants and own wavenumbers are with every other atom held, along its three principal axes, and aren't lines of a spectrum. Its quartiles are those of the wavenumbers among which its kinetic energy along that axis is shared once all atoms move. Inside the host's bands these are rough, since they rest mostly on the perfect crystal's force constants, and are no sharp lines. A small v is a vacancy.", "structure_in_r²SCAN": {"shape": "One Mn lies 0.45 Å from a 4-fold site of Ga, with 3 N at 1.90 to 1.96 Å and 1 S at 2.31 Å. One S lies on a 4-fold site of N, with 3 Ga at 2.24 to 2.25 Å and 1 Mn at 2.31 Å. Those two atoms are 2.31 Å apart.", "point_group": "Cs", "atoms_Å": {"S#1": "0.000 0.000 0.000", "Ga#2": "1.791 -1.067 0.814", "Ga#3": "-0.024 2.086 0.813", "Ga#4": "-1.823 -1.046 0.803", "Mn#5": "0.064 0.037 -2.312"}, "largest_force_left_eV/Å": 0.005}, "electrons_in_r²SCAN": {"net_spin_μB": 4, "moments_in_the_atoms'_spheres_μB": {"S#1": 0.05, "Mn#5": 3.57}, "least_gap_within_one_spin_at_the_k_point_eV": 0.7, "energies_of_other_net_spins_above_it_unrelaxed_eV": {"2 μB": 0.89, "6 μB": 1.84}}, "top_of_the_host's_phonon_bands_in_r²SCAN": "742 cm⁻¹, from the force constants of a perfect cell of 156 sites. Those lack the long-range field of the longest longitudinal optical waves, which may lie higher, or in a gap. Without that field a gap among the optical bands can also close, and a mode in it then isn't listed.", "local_modes": [{"r²SCAN_wavenumber_cm⁻¹": 406, "degeneracy": 1, "lies": "in the gap between the host's phonon bands, from 342 to 538 cm⁻¹", "shares_of_its_kinetic_energy": {"S#1": 0.75, "Ga#3": 0.11, "Ga#2": 0.1}, "moves_for_a_longest_of_1": {"S#1": "0.48 -0.88 0.00", "Ga#2": "-0.19 0.14 -0.10", "Ga#3": "-0.02 0.24 0.10"}, "changes_of_bonds_with_those_moves": {"S#1–Ga#2": -1.06, "S#1–Ga#3": 1.08}, "direction_of_S#1's_move": "90° from the c axis", "isotopes_in_r²SCAN": [{"change": "³⁴S in place of ³²S at S#1", "wavenumber_cm⁻¹": 397, "shift_cm⁻¹": -9.1}], "by_method_cm⁻¹": {"r²SCAN": 406, "HSE06": 405, "PBEsol": 392, "RPBE": 400}, "methods'_range_as_%_of_their_mean": 3.6}, {"r²SCAN_wavenumber_cm⁻¹": 399, "degeneracy": 1, "lies": "in the gap between the host's phonon bands, from 342 to 538 cm⁻¹", "shares_of_its_kinetic_energy": {"S#1": 0.75, "Ga#4": 0.07, "Ga#2": 0.07, "Ga#3": 0.06}, "moves_for_a_longest_of_1": {"S#1": "0.81 0.44 0.39", "Ga#2": "-0.18 0.07 -0.09", "Ga#3": "-0.03 -0.18 -0.08", "Ga#4": "-0.18 -0.10 0.07", "Mn#5": "-0.01 0.00 -0.12"}, "changes_of_bonds_with_those_moves": {"S#1–Ga#2": -0.78, "S#1–Ga#3": -0.74, "S#1–Ga#4": 0.94, "S#1–Mn#5": 0.47}, "direction_of_S#1's_move": "67° from the c axis", "isotopes_in_r²SCAN": [{"change": "³⁴S in place of ³²S at S#1", "wavenumber_cm⁻¹": 390, "shift_cm⁻¹": -8.9}], "by_method_cm⁻¹": {"r²SCAN": 399, "HSE06": 397, "PBEsol": 383, "RPBE": 393}, "methods'_range_as_%_of_their_mean": 4.0}, {"r²SCAN_wavenumber_cm⁻¹": 373, "degeneracy": 1, "lies": "in the gap between the host's phonon bands, from 342 to 538 cm⁻¹", "shares_of_its_kinetic_energy": {"S#1": 0.67, "Mn#5": 0.11, "Ga#4": 0.1}, "moves_for_a_longest_of_1": {"S#1": "-0.35 -0.19 0.92", "Ga#2": "-0.03 0.04 -0.06", "Ga#3": "0.01 -0.06 -0.06", "Ga#4": "0.19 0.12 -0.14", "Mn#5": "0.01 0.00 -0.30"}, "changes_of_bonds_with_those_moves": {"S#1–Ga#2": -0.22, "S#1–Ga#3": -0.24, "S#1–Ga#4": -0.96, "S#1–Mn#5": 1.23}, "direction_of_S#1's_move": "23° from the c axis", "isotopes_in_r²SCAN": [{"change": "³⁴S in place of ³²S at S#1", "wavenumber_cm⁻¹": 366, "shift_cm⁻¹": -7.2}], "by_method_cm⁻¹": {"r²SCAN": 373, "HSE06": 369, "PBEsol": 357, "RPBE": 368}, "methods'_range_as_%_of_their_mean": 4.5}], "light_atoms_in_r²SCAN": [{"atom": "S#1", "neighbours_Å": {"Ga#2": 2.238, "Ga#3": 2.239, "Ga#4": 2.25, "Mn#5": 2.314}, "principal_axes": [{"axis": "-0.45 0.89 0.01", "force_constant_eV/Å²": 16.6, "own_wavenumber_cm⁻¹": 376, "quartiles_cm⁻¹": [410, 410, 410]}, {"axis": "0.82 0.42 0.38", "force_constant_eV/Å²": 15.9, "own_wavenumber_cm⁻¹": 368, "quartiles_cm⁻¹": [400, 400, 400]}, {"axis": "0.34 0.18 -0.92", "force_constant_eV/Å²": 14.0, "own_wavenumber_cm⁻¹": 345, "quartiles_cm⁻¹": [330, 370, 370]}]}], "bonds_by_method_Å": {"mean from S#1 to Ga#2, Ga#3 and Ga#4": {"r²SCAN": 2.242, "HSE06": 2.244, "PBEsol": 2.249, "RPBE": 2.247}}, "host_crystal": {"primitive_cell_Å": ["3.1839 0.0000 0.0000", "-1.5920 2.7574 0.0000", "0.0000 0.0000 5.1846"], "supercell_matrices": {"72 sites": [[-2, 1, 1], [2, -1, 1], [3, 3, 1]]}}, "run_times": ["r²SCAN relaxation, force constants and local modes, in VASP, in the small cell (72 atoms): 2,518 s on 16 vCPUs (Intel Xeon).", "HSE06 relaxation and displacements, in VASP, in the small cell (72 atoms): 7,418 s on 32 vCPUs (Intel Xeon).", "PBEsol relaxation and displacements, in VASP, in the small cell (72 atoms): 1,299 s on 16 vCPUs (AMD EPYC).", "RPBE relaxation and displacements, in VASP, in the small cell (72 atoms): 1,058 s on 16 vCPUs (AMD EPYC).", "r²SCAN single point at another spin, in VASP, in the small cell, 2 runs (72 atoms): 205 to 266 s each on 16 vCPUs (AMD EPYC, Intel Xeon)."]}